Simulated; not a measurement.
{"material": "R-3m Bi(0001) on R-3 MnTiO₃(0001)", "family": "metals on semiconductors and insulators", "design": {"substrate": "MnTiO3", "film": "Bi", "fit": 1}, "method": "One abrupt interface between two stoichiometric slabs in vacuum, at 0 K, with the film strained to the substrate. Indices are on the axes of each space group's standard setting. Each crystal was relaxed beforehand in r²SCAN+rVV10 in VASP. The learned potential PET-MAD ranked its faces and endings, and with D3 chose the arrangement, and but for magnetic metals and some other magnets set the film's thinning and inner displacements and each slab's far face, which DFT holds as they are. r²SCAN+rVV10 in our DFT code (PAW, 480 eV, dipole correction) relaxed up to 6 Å on each side of the interface, and the same atoms of each slab alone, for up to three pairs of endings. The values are those of the pair with the highest work of separation less the cost of its two cuts, which is the potential's less what the bare slabs gain in DFT. Band edges are those of the unstrained bulk crystals in HSE06, plus any spin–orbit shift from r²SCAN in VASP, lined up by the atoms' potentials in each slab's middle, and followed to the interface along any field there.", "check_against_measurements": {"summary": "The barriers were compared with published measurements on 249 pairs, whatever face was measured and with a pair's two barriers related by its measured gap, and were 0.45 eV off for electrons and 0.53 for holes (root mean square), with the largest misses on wide gaps. Their differences between two substrates under one metal beat predicting none, though for electrons only narrowly without the gaps of over 5 eV, but those between two metals on one substrate didn't: they were 0.44 eV off against 0.38, though 70% of those measured at 0.2 eV or more had the right sign. The works were compared with those of 62 pairs, mostly from liquid drops on ceramics or glass and then raised by 28% (the median by which the solid metals' calculated surface energies exceed their liquids' measured surface tensions), and were 0.76 J/m² too high on average, most of all on nitrides, SiC and diamond, and their differences were worse than predicting none (1.04 against 0.54 J/m²). The dipole is unchecked. Where two metals' barriers were calculated to differ by 0.65 eV or more, the measured difference was typically a third of that, so a ranking of metals is the calculation's, and may not hold in real contacts. The 25 electron barriers that were calculated at 0.6 eV or less, with 1.5 eV or more for holes, were 0.5 eV too low on average. About a fifth of the library was added after this comparison: most of its magnets, ordered alloys and semimetals, every crystal of over 24 atoms, and those with Pr, Nd or a noble gas. Eleven electron barriers with those metals, seven of them Cr's, were then 0.77 eV off, or 0.43 without Cr on BN, which was 2.2 eV too low. Three more were stopped unfinished.", "properties": {"electron barrier": {"bar": "missed, with an error in a change of substrate of 0.63 eV, against a bar of 0.40 and 1.31 for predicting no change", "least_change_taken_as_resolved": "0.65 eV"}, "hole barrier": {"bar": "missed, with an error in a change of substrate of 0.80 eV, against a bar of 0.40 and 1.71 for predicting no change", "least_change_taken_as_resolved": "0.8 eV"}}, "failed": {"a barrier's change between two metals on one substrate": "an error of 0.44 eV, against a bar of 0.40 and 0.38 for predicting no change", "work of separation": "an error in a change of 1.04 J/m², against a bar of 0.45 and 0.54 for predicting no change"}}, "known_limit": "Against measurements of liquid metals on crystals with a gap, this method's works of separation did worse than predicting no change. They are those of ideal, clean faces, and can be many times the measured ones, above all on diamond, SiC and nitrides. Our DFT code often warns that a k-mesh, which is shifted off Γ, lacks the crystal's symmetry. For 107 bulk crystals with that warning, the HSE06 gaps were within 0.1 eV of VASP's. Its effect on the slabs is untested.", "warnings": ["HSE06 can miss a magnet's gap by over 1 eV. It makes those of iron(III)'s and chromium(III)'s oxides too wide, and those of manganese(II)'s compounds too narrow.", "Nothing tests how far the two crystals would react in time, or whether this interface could be grown. Other faces, endings or oxygen contents can give very different values."], "caution": "Some of these results are doubtful; see the notes after them.", "substrate": {"formula": "MnTiO3", "space_group": "R-3", "lattice_lengths_A": [5.113, 5.113, 14.144], "face": "(0001)", "cells_in_the_ending": 1, "outer_planes_before_relaxing": "Mn, O₃ at 0.9 Å, Ti at 1.7 Å, Ti at 2.3 Å", "on_the_relaxed_bare_face": "each element's outermost atom lies at a depth of 0.0 Å for Mn, 0.4 Å for O and 1.2 Å for Ti", "space_group_note": "The group is that without the spins. The cell was relaxed in a magnetic order of lower symmetry.", "hse06_gap_eV": 3.36, "r2scan_rvv10_gap_without_spin_orbit_coupling_eV": 1.86, "spin_orbit_coupling_included": false, "bare_ionisation_energy_eV": 5.3, "bare_electron_affinity_eV": 1.94}, "film": {"formula": "Bi", "space_group": "R-3m", "lattice_lengths_A": [4.524, 4.524, 12.052], "face": "(0001)", "cells_in_the_ending": 1, "outer_planes_before_relaxing": "Bi, Bi at 1.6 Å", "note": "The lattice lengths are the unstrained crystal's, and the bare levels the strained film's.", "bare_work_function_eV": 3.89}, "fit": "4 cells of Bi(0001) on 3 of MnTiO₃(0001), with [11-20] along [10-10], in 67.9 Å² and 144 atoms; the film is strained by −2.1% and −2.1% in the plane and +3.2% along its normal", "values": {"electron_barrier_eV": 2.02, "hole_barrier_eV": 1.33, "work_of_separation_J_per_m2": 0.52, "shortest_distance_across_A": 2.95, "interface_dipole_eV": -0.07}, "standard_errors": {"electron_barrier_eV": 0.12, "hole_barrier_eV": 0.12, "interface_dipole_eV": 0.12}, "definitions": {"electron_barrier_eV": "The substrate's conduction edge less the Fermi level.", "hole_barrier_eV": "The Fermi level less the substrate's valence edge.", "work_of_separation_J_per_m2": "The energy to part the interface into two relaxed slabs, with the film still strained.", "shortest_distance_across_A": "The shortest distance between an atom of the substrate and one of the film.", "interface_dipole_eV": "How far joining raises the film's levels against the substrate's, from where a common vacuum level puts them.", "standard_errors": "Rough allowances for tied endings, a field in a slab, charge in r²SCAN's bands or a semimetal's gap on the k-mesh. They aren't statistical, and leave out the method's own error."}, "search": ["the learned potential PET-MAD, with D3's dispersion, relaxed 32 placings, and has a work of separation of 0.44 J/m² for this one", "MnTiO₃ ends, before relaxing and in one cell of its face, in Mn, O₃ at 0.9 Å, Ti at 1.7 Å, Ti at 2.3 Å", "Bi ends, before relaxing and in one cell of its face, in Bi, Bi at 1.6 Å", "the potential has no spin, and was given Mg in place of Mn"], "other_endings": [], "bonding": "shortest distance across 2.95 Å (Bi–Mn, the film's atom first); contacts within 1.17 times their covalent radii and 0.7 Å of both atoms' shortest: Bi–Mn 4.4 per nm² at 2.95–2.96 Å", "magnetism": ["bulk MnTiO₃ is antiferromagnetic, with 4.4 µB on Mn, which came lowest from 8 collinear starts in VASP's r²SCAN before it was relaxed, though another nearly ties with it; longer and non-collinear orders weren't tried, and the real crystal's may differ", "in our DFT code's spheres, which differ from VASP's, its magnetic atoms nearest the interface have 3.8 µB on Mn, against 3.8 µB on Mn at the bare face; inside the slab they have 4.0 µB on Mn", "MnTiO₃'s cells are counted as magnetic ones, and its slab's moments needn't cancel", "with spins started as in the bulk, the joined cell has 0.1 µB, and its parts 0.0"], "moments_of_the_structures_atoms_bohr_magnetons": [3.74, 0.04, 0.04, 0.04, 0.05, 0.01, 0.01, 0.01, 0.01, -3.94, 4.02, 0.0, 0.0, 0.0, -0.03, 0.01, -0.0, -0.0, -0.0, -4.04, 4.04, 0.0, 0.0, 0.0, -0.01, 0.01, -0.0, -0.0, -0.0, -4.03, 4.01, -0.0, -0.0, -0.0, -0.01, -0.04, -0.04, -0.04, -0.04, -3.77, 3.74, 0.04, 0.04, 0.04, 0.05, 0.01, 0.01, 0.01, 0.01, -3.94, 4.02, 0.0, 0.0, 0.0, -0.03, 0.01, -0.0, -0.0, -0.0, -4.04, 4.04, 0.0, 0.0, 0.0, -0.01, 0.01, -0.0, -0.0, -0.0, -4.03, 4.01, -0.0, -0.0, -0.0, -0.01, -0.04, -0.04, -0.04, -0.04, -3.77, 3.74, 0.04, 0.04, 0.04, 0.05, 0.01, 0.01, 0.01, 0.01, -3.94, 4.02, 0.0, 0.0, 0.0, -0.03, 0.01, -0.0, -0.0, -0.0, -4.04, 4.04, 0.0, 0.0, 0.0, -0.01, 0.01, -0.0, -0.0, -0.0, -4.03, 4.01, -0.0, -0.0, -0.0, -0.02, -0.04, -0.04, -0.04, -0.04, -3.77, -0.02, 0.0, -0.03, 0.01, -0.06, 0.05, -0.02, 0.0, -0.03, 0.02, -0.06, 0.05, -0.02, 0.0, -0.03, 0.02, -0.06, 0.04, -0.02, 0.0, -0.03, 0.02, -0.06, 0.05], "structure": {"cell_A": [[0.0, 8.856, 0.0], [-7.669, -4.428, 0.0], [0.0, 0.0, 43.2]], "symbols": "Mn O O O Ti Ti O O O Mn Mn O O O Ti Ti O O O Mn Mn O O O Ti Ti O O O Mn Mn O O O Ti Ti O O O Mn Mn O O O Ti Ti O O O Mn Mn O O O Ti Ti O O O Mn Mn O O O Ti Ti O O O Mn Mn O O O Ti Ti O O O Mn Mn O O O Ti Ti O O O Mn Mn O O O Ti Ti O O O Mn Mn O O O Ti Ti O O O Mn Mn O O O Ti Ti O O O Mn Bi Bi Bi Bi Bi Bi Bi Bi Bi Bi Bi Bi Bi Bi Bi Bi Bi Bi Bi Bi Bi Bi Bi Bi", "substrate_atoms": 120, "positions_from_the_learned_potential_A": [[-2.56, 4.43, 6.81], [-3.46, 2.77, 7.09], [-0.98, 1.61, 7.09], [-3.23, 0.04, 7.09], [-5.12, 2.95, 7.89], [-2.56, 1.48, 8.41], [-4.25, 1.61, 9.26], [-6.7, 2.87, 9.26], [-4.39, 4.37, 9.26], [-2.56, 4.43, 10.19], [-5.11, 2.95, 10.76], [-0.88, 1.29, 11.66], [-3.56, 0.11, 11.66], [-3.24, 3.02, 11.66], [-2.56, 1.48, 12.49], [-2.56, 4.43, 13.04], [-1.68, 0.18, 13.87], [-4.11, 1.36, 13.87], [-1.88, 2.88, 13.87], [-5.11, 2.95, 14.77], [-2.56, 1.48, 15.47], [-5.99, 4.24, 16.37], [-3.56, 3.07, 16.37], [-5.79, 1.55, 16.37], [-2.56, 4.43, 17.21], [-5.11, 2.95, 17.76], [-6.79, 3.14, 18.59], [-4.11, 4.31, 18.59], [-4.43, 1.41, 18.59], [-2.56, 1.47, 19.47], [-2.55, 4.43, 20.07], [-3.43, 2.8, 20.99], [-0.97, 1.57, 20.99], [-3.28, 0.06, 20.97], [-5.11, 2.95, 21.86], [-2.56, 1.48, 22.34], [-4.22, 1.64, 23.17], [-6.7, 2.83, 23.17], [-4.42, 4.38, 23.17], [-5.12, -0.02, 23.52], [-5.12, -0.0, 6.81], [-6.02, -1.66, 7.09], [-3.54, 6.04, 7.09], [-5.79, 4.47, 7.09], [-0.0, 2.95, 7.89], [-5.12, -2.95, 8.41], [-6.81, -2.81, 9.26], [-1.59, 2.87, 9.26], [-6.94, -0.06, 9.26], [-5.11, 0.0, 10.19], [-0.0, 2.95, 10.76], [-3.43, 5.72, 11.66], [-6.11, 4.54, 11.66], [-5.79, -1.41, 11.66], [-5.11, -2.95, 12.49], [-5.11, -0.0, 13.04], [-4.24, 4.61, 13.87], [-6.67, -3.07, 13.87], [-4.43, -1.55, 13.87], [0.0, 2.95, 14.77], [-5.11, 5.9, 15.47], [-0.88, 4.24, 16.37], [-6.11, -1.36, 16.37], [-0.68, 1.55, 16.37], [-5.11, -0.0, 17.21], [0.0, 2.95, 17.76], [-1.68, 3.14, 18.59], [-6.67, -0.11, 18.59], [-6.99, -3.02, 18.59], [-5.11, 5.91, 19.47], [-5.12, 0.0, 20.07], [-5.98, -1.62, 20.98], [-3.53, 5.98, 20.97], [-5.83, 4.48, 20.99], [-7.67, -1.47, 21.85], [-5.11, 5.89, 22.34], [-6.75, -2.78, 23.17], [-1.59, 2.81, 23.17], [-7.0, -0.03, 23.16], [-0.01, 0.01, 23.51], [-0.0, -0.0, 6.81], [-0.91, 7.2, 7.09], [-6.1, 1.61, 7.09], [-0.67, 4.47, 7.09], [-2.56, -1.48, 7.89], [-0.0, 5.9, 8.41], [-1.69, 6.04, 9.26], [-4.15, -1.55, 9.26], [-1.83, -0.06, 9.26], [-0.0, 0.0, 10.19], [-2.56, -1.48, 10.76], [-5.99, 1.29, 11.66], [-1.0, 4.54, 11.66], [-0.68, 7.45, 11.66], [0.0, 5.9, 12.49], [0.0, 8.86, 13.04], [-6.79, 0.18, 13.87], [-1.56, 5.79, 13.87], [-6.99, 2.88, 13.87], [-2.56, 7.38, 14.77], [0.0, 5.9, 15.47], [-3.43, -0.18, 16.37], [-1.0, 7.49, 16.37], [-3.24, 5.97, 16.37], [0.0, 8.86, 17.21], [-2.56, 7.38, 17.76], [-4.24, -1.29, 18.59], [-1.56, -0.11, 18.59], [-1.88, 5.83, 18.59], [-0.0, 5.91, 19.47], [-7.67, -4.42, 20.07], [-0.86, 7.23, 20.97], [-6.08, 1.57, 20.99], [-0.71, 4.49, 20.98], [-2.56, -1.47, 21.82], [-7.67, 1.48, 22.34], [-1.65, 6.08, 23.13], [-4.13, -1.61, 23.13], [-1.89, -0.05, 23.13], [-2.54, 4.43, 23.53], [-2.57, -1.44, 36.39], [-0.01, 7.41, 34.74], [-1.29, 5.19, 32.16], [-2.57, -1.46, 30.52], [-0.01, 2.97, 28.02], [-1.28, 5.15, 26.36], [-2.57, 2.98, 36.39], [-0.01, 2.98, 34.74], [-1.29, 0.76, 32.16], [-2.58, 2.98, 30.53], [-7.63, 2.97, 27.91], [-1.26, 0.79, 26.35], [-6.4, -3.66, 36.39], [-3.85, 5.2, 34.74], [-5.13, 2.97, 32.16], [-6.41, -3.68, 30.53], [-3.86, 0.8, 27.91], [-5.12, 2.97, 26.18], [-6.4, 0.77, 36.39], [-3.85, 0.77, 34.74], [-5.13, -1.46, 32.16], [-6.4, 0.76, 30.53], [-3.87, 5.15, 27.91], [-5.16, -1.44, 26.36]], "relaxed_positions_A": [[-2.56, 4.43, 6.81], [-3.46, 2.77, 7.09], [-0.98, 1.61, 7.09], [-3.23, 0.04, 7.09], [-5.12, 2.95, 7.89], [-2.56, 1.48, 8.41], [-4.25, 1.61, 9.26], [-6.7, 2.87, 9.26], [-4.39, 4.37, 9.26], [-2.56, 4.43, 10.19], [-5.11, 2.95, 10.76], [-0.88, 1.29, 11.66], [-3.56, 0.11, 11.66], [-3.24, 3.02, 11.66], [-2.56, 1.48, 12.49], [-2.56, 4.43, 13.04], [-1.68, 0.18, 13.87], [-4.11, 1.36, 13.87], [-1.88, 2.88, 13.87], [-5.11, 2.95, 14.77], [-2.56, 1.48, 15.47], [-5.99, 4.24, 16.37], [-3.56, 3.07, 16.37], [-5.79, 1.55, 16.37], [-2.56, 4.43, 17.21], [-5.11, 2.95, 17.76], [-6.79, 3.14, 18.59], [-4.11, 4.31, 18.59], [-4.43, 1.41, 18.59], [-2.56, 1.47, 19.47], [-2.55, 4.42, 20.18], [-3.45, 2.78, 21.09], [-0.98, 1.6, 21.08], [-3.24, 0.06, 21.06], [-5.11, 2.95, 21.99], [-2.56, 1.47, 22.41], [-4.21, 1.63, 23.28], [-6.71, 2.83, 23.28], [-4.42, 4.39, 23.28], [-5.12, -0.01, 23.8], [-5.12, -0.0, 6.81], [-6.02, -1.66, 7.09], [-3.54, 6.04, 7.09], [-5.79, 4.47, 7.09], [-0.0, 2.95, 7.89], [-5.12, -2.95, 8.41], [-6.81, -2.81, 9.26], [-1.59, 2.87, 9.26], [-6.94, -0.06, 9.26], [-5.11, 0.0, 10.19], [-0.0, 2.95, 10.76], [-3.43, 5.72, 11.66], [-6.11, 4.54, 11.66], [-5.79, -1.41, 11.66], [-5.11, -2.95, 12.49], [-5.11, 0.0, 13.04], [-4.24, 4.61, 13.87], [-6.67, -3.07, 13.87], [-4.43, -1.55, 13.87], [0.0, 2.95, 14.77], [-5.11, 5.9, 15.47], [-0.88, 4.24, 16.37], [-6.11, -1.36, 16.37], [-0.68, 1.55, 16.37], [-5.11, 0.0, 17.21], [0.0, 2.95, 17.76], [-1.68, 3.14, 18.59], [-6.67, -0.11, 18.59], [-6.99, -3.02, 18.59], [-5.11, 5.9, 19.47], [-5.12, -0.0, 20.18], [-6.01, -1.65, 21.08], [-3.54, 6.02, 21.06], [-5.8, 4.48, 21.09], [-7.67, -1.48, 22.0], [-5.11, 5.9, 22.41], [-6.75, -2.78, 23.28], [-1.59, 2.81, 23.28], [-7.0, -0.03, 23.28], [-0.01, 0.01, 23.8], [-0.0, -0.0, 6.81], [-0.91, 7.2, 7.09], [-6.1, 1.61, 7.09], [-0.67, 4.47, 7.09], [-2.56, -1.48, 7.89], [-0.0, 5.9, 8.41], [-1.69, 6.04, 9.26], [-4.15, -1.55, 9.26], [-1.83, -0.06, 9.26], [-0.0, 0.0, 10.19], [-2.56, -1.48, 10.76], [-5.99, 1.29, 11.66], [-1.0, 4.54, 11.66], [-0.68, 7.45, 11.66], [0.0, 5.9, 12.49], [0.0, 8.86, 13.04], [-6.79, 0.18, 13.87], [-1.56, 5.79, 13.87], [-6.99, 2.88, 13.87], [-2.56, 7.38, 14.77], [0.0, 5.9, 15.47], [-3.43, -0.18, 16.37], [-1.0, 7.49, 16.37], [-3.24, 5.97, 16.37], [0.0, 8.86, 17.21], [-2.56, 7.38, 17.76], [-4.24, -1.29, 18.59], [-1.56, -0.11, 18.59], [-1.88, 5.83, 18.59], [-0.0, 5.91, 19.47], [-7.67, -4.42, 20.18], [-0.88, 7.21, 21.06], [-6.09, 1.6, 21.09], [-0.68, 4.48, 21.08], [-2.56, -1.48, 21.95], [-7.67, 1.48, 22.41], [-1.66, 6.07, 23.22], [-4.13, -1.6, 23.23], [-1.87, -0.05, 23.22], [-2.54, 4.43, 23.8], [-2.55, -1.41, 36.39], [0.01, 7.45, 34.75], [-1.27, 5.22, 32.17], [-2.56, -1.43, 30.5], [-0.02, 2.96, 28.07], [-1.25, 5.13, 26.36], [-2.55, 3.02, 36.39], [0.01, 3.02, 34.75], [-1.27, 0.79, 32.17], [-2.56, 3.0, 30.52], [-7.62, 2.99, 27.93], [-1.29, 0.79, 26.36], [-6.38, -3.62, 36.39], [-3.82, 5.24, 34.75], [-5.1, 3.01, 32.17], [-6.39, -3.65, 30.52], [-3.91, 0.78, 27.93], [-5.14, 2.95, 26.12], [-6.38, 0.81, 36.39], [-3.82, 0.81, 34.75], [-5.1, -1.42, 32.17], [-6.38, 0.79, 30.52], [-3.86, 5.1, 27.93], [-5.19, -1.5, 26.36]], "largest_force_eV_per_A": 0.053}, "notes_on_the_results": {"warnings": ["Bi has few states at its Fermi level, which its faces, strain or doping can therefore move, and it's calculated without spin–orbit coupling. On this k-mesh its slab shows a gap of 0.23 eV, within which that level is unsure, and the standard errors allow half of it."]}, "run_times": ["structure search with the learned potential PET-MAD and D3 (144 atoms): 182 s on 16 vCPUs (AMD EPYC).", "r²SCAN+rVV10 potentials and edges of a bulk crystal in our DFT code (10 atoms): 14 s on 16 vCPUs (AMD EPYC).", "HSE06 band edges of a bulk crystal in our DFT code (10 atoms): 20 s on 16 vCPUs (AMD EPYC).", "r²SCAN+rVV10 relaxation of a slab in our DFT code, 3 runs (24 to 144 atoms): 49 to 1,066 s each on 16 vCPUs (Intel Xeon).", "r²SCAN+rVV10 single point of a slab in our DFT code (144 atoms): 506 s on 60 vCPUs (Intel Xeon).", "r²SCAN+rVV10 single point of a slab in our DFT code, 2 runs (24 to 120 atoms): 9 to 315 s each on 16 vCPUs (AMD EPYC, Intel Xeon)."]}